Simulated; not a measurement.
{"title": "Ordered monolayers of R–SiMe₂(NMe₂) (R = 1H,1H,2H,2H-perfluorohexyl) on hydroxylated α-Al₂O₃(0001), with 15.3 bridging OH per nm²", "method": "Plane-wave PAW DFT in VASP 6.6.1, at 0 K with no vibrations. rev-vdW-DF2 relaxed the structures, and r²SCAN+rVV10, optB88-vdW and BEEF-vdW are single points on those. The three vdW-DFs use VASP's recommended PAW datasets at 500 eV, and r²SCAN+rVV10 harder ones at 600 eV. The single points have real-space projectors, a dipole correction and on a metal a finer mesh of k-points than the relaxations. Smearing is Gaussian, of 0.15 eV on a metal and otherwise 0.03, and energies are extrapolated to none. At each density, rigid molecules with extended chains were packed from random starts, the learned potential PET-MAD-S with D3 relaxed and varied the best of those, and DFT relaxed the lowest few. The free molecule is the lowest of up to four conformers, with its chain extended.", "known_errors": "This kind of calculation missed our marks against measured monolayers, each of which was compared at its measured density, or else at the one with the lowest energy per molecule. For 33 layers the change of work function was off by 0.5 to 0.6 eV (69 to 87%, by the functional), mostly too negative, which is about as poor as guessing one value. Only 8 of those were measured from a clean face, and there rev-vdW-DF2 was off by 0.4 eV (56%). The tilts of 22 were off by 23° (109%), mostly too large. The thicknesses of 13 were off by 18%, and the densities of 18 by 19%, both mostly too small. The energies are unchecked. A second, harder search of 55 random layers found a packing over 0.1 eV lower for 3 of them, by up to 0.3 eV (16%). It moved their changes of work function, which depend strongly on the packing, by about 0.14 eV (12%) on average, and by up to 1.6 eV. Finer k-points moved 16 layers' energies by at most 0.02 eV (0.3% on average). The layer is a perfect crystal with at most three molecules in its cell, on a flat face. So small a cell can space the heads unevenly, which overstates a layer's crowding. A real layer has disordered chains, domains and pinholes, and may rebuild the face, as thiolates do on Cu, Ag and Au by binding adatoms. The search started from the stated form of the head, with acidic protons free to move, so another form may be lower. No barrier to forming the layer, or to its falling apart, was calculated. The energies leave out the entropy that a gas loses on binding, and any solvent, so they don't by themselves say which density forms. ", "face": {"name": "hydroxylated α-Al₂O₃(0001), with 15.3 bridging OH per nm²", "made": "The slab was cut from the bulk crystal, with 4 Al–O₃–Al layers, of which the lowest is held. Each outer Al was replaced by three H. Its back is bare and relaxed. It keeps the lattice constants of r²SCAN+rVV10, and was relaxed again in each layer's own cell."}, "molecule": {"formula": "C₁₀H₁₆F₉NSi", "smiles": "CN(C)[Si](C)(C)CCC(F)(F)C(F)(F)C(F)(F)C(F)(F)F", "R": "1H,1H,2H,2H-perfluorohexyl"}, "equation": "O–H* + R–SiMe₂(NMe₂) → O–SiMe₂R* + HNMe₂", "notation": "* marks what is on the face, and a negative energy is downhill from the clean face and the gas. A tilt is from the face's normal, and the thickness runs from the clean face's highest atom to each molecule's highest, both other than H, and is averaged over the cell's molecules. The change of work function is that of the vacuum level over the face, against that under the slab. It leaves out band bending.", "layers": [{"molecules_per_nm²": 3.41, "area_per_molecule_Å²": 29.3, "molecules_in_the_cell": 2, "k_points": "3×3", "energy_of_the_equation_per_molecule_eV": {"rev-vdW-DF2": 0.58, "r²SCAN+rVV10": 0.35, "optB88-vdW": 0.21, "BEEF-vdW": 1.1}, "energy_per_area_in_rev-vdW-DF2_eV_per_nm²": 2.0, "change_of_work_function_eV": {"rev-vdW-DF2": 2.35, "r²SCAN+rVV10": 2.44, "optB88-vdW": 2.37, "BEEF-vdW": 2.42}, "tilt_of_each_tail_degrees": [14, 16], "thickness_Å": 10.4, "gauche_bonds_within_the_cell's_tails": 0, "each_molecule's_bonds_to_the_face_Å": ["Si–O 1.68", "Si–O 1.65"], "packings_relaxed_with_the_potential": 80, "DFT's_other_packings_above_it_eV_per_molecule": [0.03, 0.04]}, {"molecules_per_nm²": 2.56, "area_per_molecule_Å²": 39.1, "molecules_in_the_cell": 2, "k_points": "2×2", "energy_of_the_equation_per_molecule_eV": {"rev-vdW-DF2": -0.68, "r²SCAN+rVV10": -0.79, "optB88-vdW": -1.04, "BEEF-vdW": -0.43}, "energy_per_area_in_rev-vdW-DF2_eV_per_nm²": -1.7, "change_of_work_function_eV": {"rev-vdW-DF2": 1.19, "r²SCAN+rVV10": 1.26, "optB88-vdW": 1.2, "BEEF-vdW": 1.24}, "tilt_of_each_tail_degrees": [46, 27], "thickness_Å": 8.9, "gauche_bonds_within_the_cell's_tails": 0, "each_molecule's_bonds_to_the_face_Å": ["Si–O 1.67", "Si–O 1.67"], "packings_relaxed_with_the_potential": 80, "DFT's_other_packings_above_it_eV_per_molecule": [0.01, 0.02]}, {"molecules_per_nm²": 2.04, "area_per_molecule_Å²": 48.9, "molecules_in_the_cell": 2, "k_points": "2×2", "energy_of_the_equation_per_molecule_eV": {"rev-vdW-DF2": -0.72, "r²SCAN+rVV10": -0.81, "optB88-vdW": -1.06, "BEEF-vdW": -0.5}, "energy_per_area_in_rev-vdW-DF2_eV_per_nm²": -1.5, "change_of_work_function_eV": {"rev-vdW-DF2": 0.99, "r²SCAN+rVV10": 1.04, "optB88-vdW": 0.99, "BEEF-vdW": 1.02}, "tilt_of_each_tail_degrees": [36, 40], "thickness_Å": 8.3, "gauche_bonds_within_the_cell's_tails": 1, "each_molecule's_bonds_to_the_face_Å": ["Si–O 1.67", "Si–O 1.67"], "packings_relaxed_with_the_potential": 80, "DFT's_other_packings_above_it_eV_per_molecule": [0.04, 0.05]}], "between_the_densities": {"molecules_per_nm²_with_the_lowest_energy_per_molecule": {"rev-vdW-DF2": 2.04, "r²SCAN+rVV10": 2.04, "optB88-vdW": 2.04, "BEEF-vdW": 2.04}, "one_density_is_within_0.05_eV_of_the_lowest_in_every_method": true, "energy_of_each_added_molecule_eV": {"from 2.04 to 2.56 per nm²": {"rev-vdW-DF2": -0.5, "r²SCAN+rVV10": -0.7, "optB88-vdW": -1.0, "BEEF-vdW": -0.1}, "from 2.56 to 3.41 per nm²": {"rev-vdW-DF2": 4.4, "r²SCAN+rVV10": 3.8, "optB88-vdW": 4.0, "BEEF-vdW": 5.7}}, "note": "An added molecule's energy is a small difference between two layers, which magnifies their errors several times."}, "structure_of_one_layer": {"molecules_per_nm²": 2.56, "cell_Å": [[-8.983, 3.112, 0.0], [-2.695, -7.779, 0.0], [0.0, 0.0, 36.0]], "atoms_Å": ["Al -8.08 -1.56 1.00 held", "O -5.17 -2.52 1.14 held", "O -4.21 -0.10 1.14 held", "O -6.79 -0.49 1.14 held", "Al -7.19 1.04 2.00 held", "Al -5.39 -1.04 2.30", "O -7.46 2.49 3.30", "O -8.30 0.07 3.30", "O -5.78 0.56 3.30", "Al -8.09 -1.55 4.19", "Al -7.18 1.04 4.64", "O -8.71 1.69 5.48", "O -6.98 -0.60 5.49", "O -5.87 2.03 5.50", "Al -5.39 -1.04 6.41", "Al -7.19 -6.22 6.81", "O -5.70 0.45 7.61", "H -5.45 0.19 8.51", "O -6.52 -2.03 7.58", "H -6.30 -1.86 8.50", "O -4.00 -1.56 7.66", "H -3.21 -0.97 7.67", "Al -3.59 -3.11 1.00 held", "O -9.66 -0.97 1.14 held", "O -8.71 1.45 1.14 held", "O -2.29 -2.04 1.14 held", "Al -2.69 -0.52 2.00 held", "Al -0.90 -2.59 2.30", "O -2.98 0.94 3.30", "O -3.81 -1.49 3.29", "O -1.29 -0.99 3.30", "Al -3.60 -3.11 4.16", "Al -2.69 -0.51 4.63", "O -4.20 0.12 5.52", "O -2.47 -2.15 5.47", "O -1.41 0.49 5.53", "Al -9.87 0.52 6.41", "Al -2.71 -7.75 6.76", "O -1.18 -1.11 7.62", "H -0.83 -1.39 8.48", "O -2.07 -3.58 7.58", "H -1.93 -3.36 8.51", "O -8.49 0.03 7.66", "H -7.72 0.65 7.66", "Al -4.49 1.56 1.00 held", "O -4.27 -7.19 1.14 held", "O -3.32 -4.77 1.14 held", "O -5.89 -5.15 1.14 held", "Al -6.29 -3.63 2.00 held", "Al -4.49 -5.70 2.30", "O -6.58 -2.18 3.30", "O -7.40 -4.60 3.32", "O -4.89 -4.12 3.29", "Al -4.49 1.55 4.19", "Al -6.30 -3.63 4.65", "O -7.83 -2.99 5.54", "O -6.06 -5.28 5.54", "O -4.98 -2.62 5.47", "Al -4.49 -5.69 6.46", "Al -3.61 -3.08 6.74", "O -4.76 -4.19 7.61", "H -4.50 -4.41 8.51", "O -5.73 -6.63 7.90", "O -3.12 -6.21 7.67", "H -2.39 -5.54 7.64", "Al 0.00 0.00 1.00 held", "O -8.76 -5.63 1.14 held", "O -7.81 -3.21 1.14 held", "O -10.38 -3.60 1.14 held", "Al -1.80 -5.19 2.00 held", "Al -8.98 -4.15 2.30", "O -2.08 -3.73 3.29", "O -2.91 -6.16 3.30", "O -9.38 -2.56 3.30", "Al -8.98 3.11 4.17", "Al -1.80 -5.18 4.64", "O -3.32 -4.55 5.49", "O -10.55 -3.69 5.53", "O -9.47 -1.08 5.51", "Al -8.97 -4.16 6.47", "Al -8.11 -1.54 6.81", "O -9.16 -2.60 7.91", "O -10.16 -5.10 7.62", "H -9.96 -4.94 8.56", "O -7.60 -4.67 7.67", "H -6.85 -4.03 7.67", "Si -9.18 -2.50 9.57", "C -9.14 -4.20 10.40", "C -10.75 -1.75 10.27", "C -7.70 -1.58 10.34", "C -7.76 -1.22 11.84", "C -8.37 0.14 12.16", "F -8.15 1.04 11.14", "F -9.74 0.08 12.35", "C -7.77 0.77 13.46", "F -7.79 -0.18 14.45", "F -6.46 1.10 13.21", "C -8.49 2.04 14.02", "F -8.72 2.92 12.99", "F -9.69 1.67 14.55", "C -7.71 2.82 15.12", "F -8.52 3.79 15.62", "F -7.34 2.00 16.13", "F -6.61 3.42 14.61", "H -8.37 -4.85 9.96", "H -10.11 -4.72 10.40", "H -8.91 -4.05 11.47", "H -10.83 -0.65 10.27", "H -11.61 -2.18 9.75", "H -10.82 -2.05 11.33", "H -6.82 -2.24 10.24", "H -7.49 -0.67 9.75", "H -6.73 -1.19 12.24", "H -8.30 -1.96 12.44", "Si -5.68 -6.73 9.57", "C -4.30 -7.77 10.29", "C -7.21 -7.52 10.37", "C -5.48 -5.03 10.42", "C -5.76 -5.06 11.94", "C -4.95 -4.01 12.68", "F -3.63 -4.40 12.76", "F -4.96 -2.80 12.00", "C -5.45 -3.73 14.13", "F -6.77 -3.36 14.05", "F -5.38 -4.91 14.83", "C -4.70 -2.62 14.93", "F -3.36 -2.90 14.96", "F -4.88 -1.42 14.31", "C -5.16 -2.44 16.42", "F -4.48 -1.40 16.95", "F -6.48 -2.18 16.48", "F -4.90 -3.55 17.14", "H -3.32 -7.56 9.84", "H -4.52 -8.85 10.22", "H -4.22 -7.55 11.37", "H -7.34 -8.55 10.01", "H -6.99 -7.60 11.45", "H -8.16 -6.96 10.29", "H -4.43 -4.69 10.29", "H -6.12 -4.27 9.94", "H -5.48 -6.02 12.40", "H -6.83 -4.91 12.14"]}, "run_times": ["rev-vdW-DF2 relaxation of a molecule in VASP, with the learned potential PET-MAD-S choosing the steps, 3 runs (37 atoms): 818 to 2,531 s each on 32 vCPUs (AMD EPYC).", "single points of a molecule in VASP, in rev-vdW-DF2, optB88-vdW, BEEF-vdW (37 atoms): 1,654 s on 32 vCPUs (AMD EPYC).", "single points of a molecule in VASP, in r²SCAN+rVV10 (37 atoms): 374 s on 32 vCPUs (AMD EPYC).", "rev-vdW-DF2 relaxation of a molecule in VASP, with the learned potential PET-MAD-S choosing the steps (10 atoms): 458 s on 8 vCPUs (AMD EPYC).", "single points of a molecule in VASP, in rev-vdW-DF2, optB88-vdW, BEEF-vdW (10 atoms): 708 s on 8 vCPUs (AMD EPYC).", "single points of a molecule in VASP, in r²SCAN+rVV10 (10 atoms): 599 s on 8 vCPUs (AMD EPYC).", "search over packings with the learned potential PET-MAD-S and D3, 3 runs (120 to 164 atoms): 692 to 1,055 s each on 32 vCPUs (AMD EPYC, Intel Xeon).", "rev-vdW-DF2 relaxation in VASP, with the learned potential PET-MAD-S choosing the steps, 15 runs (66 to 164 atoms): 512 to 1,568 s each on 32 vCPUs (AMD EPYC, Intel Xeon).", "single points in VASP, in rev-vdW-DF2, optB88-vdW, BEEF-vdW, 6 runs (66 to 164 atoms): 495 to 1,480 s each on 32 vCPUs (AMD EPYC).", "single points in VASP, in r²SCAN+rVV10, 6 runs (66 to 164 atoms): 841 to 1,621 s each on 32 vCPUs (AMD EPYC, Intel Xeon).", "single points in VASP, in rev-vdW-DF2, with spin, 3 runs (120 to 164 atoms): 659 to 1,041 s each on 32 vCPUs (AMD EPYC, Intel Xeon)."]}